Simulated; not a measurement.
{"series": "Adsorption of compounds of W on fluorinated bixbyite Y₂O₃(111), with 3.1 bridging F per nm²", "what_changes": "the ligands", "about": "These values are gathered from the members' own records, and the series may have further members that aren't given here. A pair of members is compared in the methods that have both. The methods disagree on it if two put it in opposite orders, each by more than any stated margin, and it's otherwise too close to tell if one is within that margin. Signs are counted likewise. A percentage is null where the mean size is within the margin. Agreement between methods doesn't show that they're right.", "quantities": [{"quantity": "adsorption energy, in eV", "methods_and_checks": ["Plane-wave PAW DFT, with one adsorbate in a periodic slab's cell. A learned potential proposed the poses, r²SCAN+rVV10 relaxed the best, and the other functionals took its lowest structure, which they relaxed again on metals and left as it was elsewhere, so another form may be lower in them. Each value is for the lowest structure found in which the adsorbate stays whole, counted from the clean slab and the free adsorbate, and is negative for binding. A member that reacted in every start, or in effect in its lowest structure, is missing. Reactions weren't searched for and no barrier was calculated, so a member with no remark on a lower product may be only metastable too. Members can also differ in their cell, as each one's coverage shows, and unlike surfaces in their slab's thickness and in how fully they're ended."], "members": [{"member": "WCl5", "note": "0.5 per nm²; W bonded to the surface's O at 1.84 Å; its class is unchecked against measurements", "r²SCAN+rVV10": -3.5, "rev-vdW-DF2": -2.97, "RPBE-D3": -2.73, "HSE06-D3": -3.73, "ωB97M-V": -3.67}, {"member": "WF6", "note": "0.5 per nm²; W bonded to the surface's O at 1.83 Å; its class is unchecked against measurements", "r²SCAN+rVV10": -2.86, "rev-vdW-DF2": -2.24, "RPBE-D3": -1.6, "HSE06-D3": -2.79, "ωB97M-V": -2.83}, {"member": "W(CO)6", "note": "0.5 per nm²; O bonded to the surface's Y at 2.35 Å; its class is unchecked against measurements", "r²SCAN+rVV10": -1.3, "rev-vdW-DF2": -0.87, "RPBE-D3": -0.35, "HSE06-D3": -1.38, "ωB97M-V": -1.19}, {"member": "W(NtBu)2(NMe2)2", "note": "0.5 per nm²; W bonded to the surface's O at 2.10 Å; its class is unchecked against measurements", "r²SCAN+rVV10": -2.29, "rev-vdW-DF2": -1.69, "RPBE-D3": -1.52, "HSE06-D3": -2.4, "ωB97M-V": -2.38}], "agreement": {"margin": 0.05, "all methods": {"on_each_member's_sign": {"agree": 4, "disagree": 0}, "on_each_pair's_order": {"agree": 6, "disagree": 0}}, "rev-vdW-DF2 against r²SCAN+rVV10": {"on_each_member's_sign": {"agree": 4, "disagree": 0}, "on_each_pair's_order": {"agree": 6, "disagree": 0}, "mean_difference": 0.545, "mean_absolute_difference_as_percent_of_the_mean_size": 21.9, "mean_absolute_difference_in_changes_between_members_as_percent_of_their_mean_size": 8.9}, "RPBE-D3 against r²SCAN+rVV10": {"on_each_member's_sign": {"agree": 4, "disagree": 0}, "on_each_pair's_order": {"agree": 6, "disagree": 0}, "mean_difference": 0.938, "mean_absolute_difference_as_percent_of_the_mean_size": 37.7, "mean_absolute_difference_in_changes_between_members_as_percent_of_their_mean_size": 23.0}, "HSE06-D3 against r²SCAN+rVV10": {"on_each_member's_sign": {"agree": 4, "disagree": 0}, "on_each_pair's_order": {"agree": 6, "disagree": 0}, "mean_difference": -0.0875, "mean_absolute_difference_as_percent_of_the_mean_size": 4.9, "mean_absolute_difference_in_changes_between_members_as_percent_of_their_mean_size": 13.0}, "ωB97M-V against r²SCAN+rVV10": {"on_each_member's_sign": {"agree": 4, "disagree": 0}, "on_each_pair's_order": {"agree": 6, "disagree": 0}, "mean_difference": -0.03, "mean_absolute_difference_as_percent_of_the_mean_size": 4.0, "mean_absolute_difference_in_changes_between_members_as_percent_of_their_mean_size": 13.4}}}]}